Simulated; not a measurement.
{"formula": "Ta3Al2", "space_group": "P4_132", "property": "orbital make-up of the electronic states", "method": {"name": "r²SCAN, with Löwdin's projections of the states", "program": "our DFT code", "known_error": "In our tests on 61 crystals, our DFT code and VASP agreed within 0.05 eV on a centre and 1 point on a share nine times in ten, but another choice of orbitals often changes a share by 10 to 60% of itself, and typically moves a centre by 0.1 eV, or by 0.3 for an early metal's d and 0.7 for a metal's p."}, "notes": ["Our DFT code projects the states on free atoms' orbitals, made orthogonal by Löwdin's method, and our own script averages over energy, so counts and shares are approximate.", "A shell's centre is the mean energy of the middle 80% of its filled states, over all its element's atoms, and its marks are the means around their 10% and 90% points. Its count includes its share of the bonds, so a formally empty shell has one too.", "Energies are from the Fermi level, and states are counted down to −17 eV. A shell may have gaps between its marks, so its centre is a mean and needn't be a level. Weight in a distant band can pull a mark far out, and the centre too.", "Densities of states are of both spins, and are converged to about 5%, except beside narrow peaks and in dips. Those at the Fermi level are averaged over about 0.1 eV, so beside a steep edge they take in its tail.", "The rest of the states lies in shells that aren't named, such as most elements' outer s, or in no orbital, as between the atoms. Most metals' empty p shells aren't projected on, so their neighbours' counts and shares take in part of that weight.", "These states are calculated without spin–orbit coupling, which would split Ta 5d."], "caution": "The crystal's structure or ground state is in some doubt; see the notes after the results.", "structure": {"cell": {"a": 6.943}, "sites": [["Ta", "12d", 0.125, 0.2059, 0.4559], ["Al", "8c", 0.0658, 0.0658, 0.0658]], "relaxed_in": "r²SCAN", "starting_structure": "a guess, made by putting other elements into another crystal's structure, and relaxing or resizing it with learned potentials"}, "values": {"filled_shells": {"Ta 5d": {"electrons_per_atom": 4.1, "centre_eV": -1.99, "lower_mark_eV": -4.6, "upper_mark_eV": -0.5}, "Al 3p": {"electrons_per_atom": 2.4, "centre_eV": -3.46, "lower_mark_eV": -7.0, "upper_mark_eV": -0.9}}, "states_at_the_fermi_level_per_eV_per_atom": 0.6, "mean_states_per_eV_per_atom_in_ranges_from_the_fermi_level": {"−1.5 to 0 eV": 0.85, "−0.3 to 0 eV": 0.68, "0 to 0.3 eV": 0.47, "0 to 1.5 eV": 0.41}, "shares_at_the_fermi_level_percent": {"Ta 5d": 74, "Al 3p": 13, "the rest": 13}, "states_at_the_fermi_level_per_eV_per_atom_of_its_element": {"Ta 5d": 0.74, "Al 3p": 0.19}}, "ground_state": {"method": "r²SCAN", "program": "our DFT code", "energy_above_hull_meV_per_atom": 8, "magnetic_order": "none"}, "notes_on_the_results": {"notes": ["Within 1.5 eV of the Fermi level the density of states, per eV and atom and averaged over about 0.1 eV, is highest (1.30) at −1.25 eV. It stays above half of that from −2.23 to −0.73 eV, which reaches beyond those 1.5 eV. Within 1.5 eV of the Fermi level it is lowest (0.10) at +0.55 eV.", "The remaining notes are on the crystal's structure and ground state.", "Learned potentials relaxed some other structures of this formula and put them higher, and DFT didn't calculate them, so one may still be lower."]}, "run_times": {"this_property": ["Our DFT code, r²SCAN single point with density of states (20 atoms, 5×5×5 k-mesh, 10×10×10 k-mesh for the density of states): 32 s on 16 vCPUs (AMD EPYC)."]}}